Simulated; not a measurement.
{"formula": "Sc2ZnAl5", "space_group": "Pbam", "property": "Bader charges", "method": {"name": "r²SCAN, with Bader's analysis of the density", "program": "our DFT code", "known_error": "In our tests on over 100 crystals, our DFT code's and VASP's mean charges of an element differed by 0.01 e in the median, and by about 0.3 e at most, in perchlorates, where our DFT code's match a calculation with all the electrons."}, "notes": ["Sites are numbered by element in the order of the structure's list, and are given only where an element's atoms differ by 0.05 e or more.", "A Bader charge is not an oxidation state: in a salt it's usually smaller, and in an alloy it also counts how the atoms share the space.", "Our own script averages the atoms' charges, and gives any maximum of the density on a bond between two like atoms of a non-metal or metalloid to those atoms.", "Electrons between the atoms, as in an electride, count as an atom's unless the density has a maximum there."], "values": {"mean_charges_e": {"Sc": 1.29, "Zn": -0.81, "Al": -0.35}, "charges_of_unlike_sites_e": {"Al1": -0.35, "Al2": -0.33, "Al3": -0.39}, "mean_basin_volumes_Å3": {"Sc": 11.5, "Zn": 19.2, "Al": 18.6}}, "structure": {"cell": {"a": 5.76, "b": 11.512, "c": 4.077}, "sites": [["Sc", "4g", 0.2465, 0.3736, 0], ["Zn", "2b", 0, 0, 0.5], ["Al", "2d", 0, 0.5, 0.5], ["Al", "4g", 0.2459, 0.1233, 0], ["Al", "4h", 0.0013, 0.7515, 0.5]], "relaxed_in": "r²SCAN", "starting_structure": "a guess, made by putting other elements into another crystal's structure, and relaxing or resizing it with learned potentials"}, "ground_state": {"method": "r²SCAN", "program": "our DFT code", "energy_above_hull_meV_per_atom": 0, "magnetic_order": "none"}, "run_times": {"this_property": ["Our DFT code, r²SCAN single point with Bader charges (16 atoms, 324 k-points): 14 s on 16 vCPUs (AMD EPYC)."]}}